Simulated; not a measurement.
{"series": "Single impacts of an atom at 25 eV on bare W(110), along the normal, aimed at a point 0.1 Å from the highest W atom", "what_changes": "the projectile", "about": "These values are gathered from the members' own records, and the series may have further members that aren't given here. A pair of members is compared in the methods that have both. The methods disagree on it if two put it in opposite orders, each by more than any stated margin, and it's otherwise too close to tell if one is within that margin. Signs are counted likewise. A percentage is null where the mean size is within the margin. Agreement between methods doesn't show that they're right.", "quantities": [{"quantity": "the share of its energy that the projectile takes away, in %", "methods_and_checks": [{"for": ["H", "O", "F", "Cl"], "about": "Each value is from one trajectory of a neutral atom into a slab at rest, by Born–Oppenheimer dynamics in VASP in the functional that is named. It hasn't been checked against measurements. The periodic cells are small, which can change what leaves and the damage. Such cells were tested against much larger ones with Ar, on a learned potential. Where either cell lost an atom off its top, both lost as many in about 70%. The counts of broken bonds differed by 28% of their mean. Bonds are judged by distance."}, {"for": ["Ne", "Ar", "Kr", "Xe"], "about": "Each value is from one trajectory of a neutral atom into a slab at rest, by Born–Oppenheimer dynamics in VASP in the functional that is named. In r²SCAN this method passed our check against measured scattering and trapping of noble gases on Pt and W, which doesn't test damage or sputtering. The periodic cells are small, which can change what leaves and the damage. Such cells were tested against much larger ones with Ar, on a learned potential. Where either cell lost an atom off its top, both lost as many in about 70%. The counts of broken bonds differed by 28% of their mean. Bonds are judged by distance."}], "members": [{"member": "H", "note": "In r²SCAN: The H is reflected, and keeps 24.55 eV (98.2% of its energy). Nothing else leaves within 70 fs. No bond is left broken or new. The share leaves out the H's loss to the metal's electrons, which may well be the larger.", "r²SCAN": 98.2}, {"member": "O", "note": "In r²SCAN: The O is reflected, and keeps 19.24 eV (77.0% of its energy). Nothing else leaves within 141 fs. No bond is left broken or new. Its own record lists a doubt.", "r²SCAN": 77.0}, {"member": "F", "note": "In r²SCAN: The F is reflected, and keeps 17.47 eV (69.9% of its energy). Nothing else leaves within 148 fs. No bond is left broken or new. Its own record lists a doubt.", "r²SCAN": 69.9}, {"member": "Ne", "note": "In r²SCAN: The Ne is reflected, and keeps 17.33 eV (69.3% of its energy). Nothing else leaves within 153 fs. No bond is left broken or new.", "r²SCAN": 69.3}, {"member": "Cl", "note": "In r²SCAN: The Cl is reflected, and keeps 12.42 eV (49.7% of its energy). Nothing else leaves within 312 fs. No bond is left broken or new.", "r²SCAN": 49.7}, {"member": "Ar", "note": "In r²SCAN: The Ar is reflected, and keeps 12.67 eV (50.7% of its energy). Nothing else leaves within 320 fs. No bond is left broken or new.", "r²SCAN": 50.7}, {"member": "Kr", "note": "In r²SCAN: The Kr is reflected, and keeps 6.21 eV (24.9% of its energy). Nothing else leaves within 368 fs. No bond is left broken or new.", "r²SCAN": 24.9}, {"member": "Xe", "note": "In r²SCAN: The Xe is reflected, and keeps 2.55 eV (10.2% of its energy). Nothing else leaves within 417 fs. No bond is left broken or new.", "r²SCAN": 10.2}]}, {"quantity": "the projectile's greatest depth beneath the host's highest atom, in Å", "methods_and_checks": [{"for": ["H", "O", "F", "Cl"], "about": "Each value is from one trajectory of a neutral atom into a slab at rest, by Born–Oppenheimer dynamics in VASP in the functional that is named. It hasn't been checked against measurements."}, {"for": ["Ne", "Ar", "Kr", "Xe"], "about": "Each value is from one trajectory of a neutral atom into a slab at rest, by Born–Oppenheimer dynamics in VASP in the functional that is named. In r²SCAN this method passed our check against measured scattering and trapping of noble gases on Pt and W, which doesn't test damage or sputtering."}], "members": [{"member": "H", "r²SCAN": -0.8}, {"member": "O", "note": "Its own record lists a doubt.", "r²SCAN": -1.13}, {"member": "F", "note": "Its own record lists a doubt.", "r²SCAN": -1.17}, {"member": "Ne", "r²SCAN": -1.27}, {"member": "Cl", "r²SCAN": -1.39}, {"member": "Ar", "r²SCAN": -1.45}, {"member": "Kr", "r²SCAN": -1.53}, {"member": "Xe", "r²SCAN": -1.62}]}, {"quantity": "the greatest kinetic energy of any of the slab's atoms, in eV", "methods_and_checks": [{"for": ["H", "O", "F", "Cl"], "about": "Each value is from one trajectory of a neutral atom into a slab at rest, by Born–Oppenheimer dynamics in VASP in the functional that is named. It hasn't been checked against measurements."}, {"for": ["Ne", "Ar", "Kr", "Xe"], "about": "Each value is from one trajectory of a neutral atom into a slab at rest, by Born–Oppenheimer dynamics in VASP in the functional that is named. In r²SCAN this method passed our check against measured scattering and trapping of noble gases on Pt and W, which doesn't test damage or sputtering."}], "members": [{"member": "H", "r²SCAN": 0.52}, {"member": "O", "note": "Its own record lists a doubt.", "r²SCAN": 6.55}, {"member": "F", "note": "Its own record lists a doubt.", "r²SCAN": 7.81}, {"member": "Ne", "r²SCAN": 7.43}, {"member": "Cl", "r²SCAN": 12.0}, {"member": "Ar", "r²SCAN": 11.2}, {"member": "Kr", "r²SCAN": 15.42}, {"member": "Xe", "r²SCAN": 16.95}]}, {"quantity": "the potential energy at the step with the greatest force on the projectile, in eV", "methods_and_checks": ["Single points in VASP on structures from one r²SCAN trajectory for each member, counted from the slab at rest and the projectile far away. All the methods share those structures, and what an impact leaves is partly chance, so their agreement doesn't make a jump between members a trend. No such energy has been checked against a measurement."], "members": [{"member": "H", "r²SCAN": 24.71, "r²SCAN+rVV10": 24.7, "PBEsol": 24.66, "RPBE": 25.1}, {"member": "O", "note": "Its own record lists a doubt.", "r²SCAN": 23.57, "r²SCAN+rVV10": 23.48, "PBEsol": 22.89, "RPBE": 24.51}, {"member": "F", "note": "Its own record lists a doubt.", "r²SCAN": 22.93, "r²SCAN+rVV10": 22.83, "PBEsol": 22.23, "RPBE": 23.8}, {"member": "Ne", "r²SCAN": 22.86, "r²SCAN+rVV10": 22.62, "PBEsol": 22.15, "RPBE": 23.43}, {"member": "Cl", "r²SCAN": 21.59, "r²SCAN+rVV10": 21.39, "PBEsol": 20.79, "RPBE": 22.4}, {"member": "Ar", "r²SCAN": 21.42, "r²SCAN+rVV10": 21.21, "PBEsol": 20.51, "RPBE": 22.09}, {"member": "Kr", "r²SCAN": 18.61, "r²SCAN+rVV10": 18.36, "PBEsol": 17.68, "RPBE": 19.31}, {"member": "Xe", "r²SCAN": 16.15, "r²SCAN+rVV10": 15.8, "PBEsol": 15.08, "RPBE": 16.8}], "agreement": {"margin": 0.2, "all methods": {"on_each_member's_sign": {"agree": 8, "disagree": 0}, "on_each_pair's_order": {"agree": 26, "disagree": 0, "too_close_to_tell": 2}}, "r²SCAN+rVV10 against r²SCAN": {"on_each_member's_sign": {"agree": 8, "disagree": 0}, "on_each_pair's_order": {"agree": 26, "disagree": 0, "too_close_to_tell": 2}, "mean_difference": -0.181, "mean_absolute_difference_as_percent_of_the_mean_size": 0.8, "mean_absolute_difference_in_changes_between_members_as_percent_of_their_mean_size": 4.0}, "PBEsol against r²SCAN": {"on_each_member's_sign": {"agree": 8, "disagree": 0}, "on_each_pair's_order": {"agree": 26, "disagree": 0, "too_close_to_tell": 2}, "mean_difference": -0.731, "mean_absolute_difference_as_percent_of_the_mean_size": 3.4, "mean_absolute_difference_in_changes_between_members_as_percent_of_their_mean_size": 10.1}, "RPBE against r²SCAN": {"on_each_member's_sign": {"agree": 8, "disagree": 0}, "on_each_pair's_order": {"agree": 26, "disagree": 0, "too_close_to_tell": 2}, "mean_difference": 0.7, "mean_absolute_difference_as_percent_of_the_mean_size": 3.3, "mean_absolute_difference_in_changes_between_members_as_percent_of_their_mean_size": 6.5}}}]}